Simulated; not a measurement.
{"material": "Pm-3m TmTl(110) on Ia-3 La₂O₃(110)", "family": "metals on semiconductors and insulators", "design": {"substrate": "La2O3 Ia-3", "film": "TmTl", "fit": 1}, "method": "One abrupt interface between two stoichiometric slabs in vacuum, at 0 K, with the film strained to the substrate. Indices are on the axes of each space group's standard setting. Each crystal was relaxed beforehand in r²SCAN+rVV10 in VASP. The learned potential PET-MAD ranked its faces and endings, and with D3 chose the arrangement, and but for magnetic metals and some other magnets set the film's thinning and inner displacements and each slab's far face, which DFT holds as they are. r²SCAN+rVV10 in our DFT code (PAW, 480 eV, dipole correction) relaxed up to 6 Å on each side of the interface, and the same atoms of each slab alone, for up to three pairs of endings. The values are those of the pair with the highest work of separation less the cost of its two cuts, which is the potential's less what the bare slabs gain in DFT. Band edges are those of the unstrained bulk crystals in HSE06, plus any spin–orbit shift from r²SCAN in VASP, lined up by the atoms' potentials in each slab's middle, and followed to the interface along any field there.", "check_against_measurements": {"summary": "The barriers were compared with published measurements on 249 pairs, whatever face was measured and with a pair's two barriers related by its measured gap, and were 0.45 eV off for electrons and 0.53 for holes (root mean square), with the largest misses on wide gaps. Their differences between two substrates under one metal beat predicting none, though for electrons only narrowly without the gaps of over 5 eV, but those between two metals on one substrate didn't: they were 0.44 eV off against 0.38, though 70% of those measured at 0.2 eV or more had the right sign. The works were compared with those of 62 pairs, mostly from liquid drops on ceramics or glass and then raised by 28% (the median by which the solid metals' calculated surface energies exceed their liquids' measured surface tensions), and were 0.76 J/m² too high on average, most of all on nitrides, SiC and diamond, and their differences were worse than predicting none (1.04 against 0.54 J/m²). The dipole is unchecked. Where two metals' barriers were calculated to differ by 0.65 eV or more, the measured difference was typically a third of that, so a ranking of metals is the calculation's, and may not hold in real contacts. The 25 electron barriers that were calculated at 0.6 eV or less, with 1.5 eV or more for holes, were 0.5 eV too low on average. About a fifth of the library was added after this comparison: most of its magnets, ordered alloys and semimetals, every crystal of over 24 atoms, and those with Pr, Nd or a noble gas. Eleven electron barriers with those metals, seven of them Cr's, were then 0.77 eV off, or 0.43 without Cr on BN, which was 2.2 eV too low. Three more were stopped unfinished.", "properties": {"electron barrier": {"bar": "missed, with an error in a change of substrate of 0.63 eV, against a bar of 0.40 and 1.31 for predicting no change", "least_change_taken_as_resolved": "0.65 eV"}, "hole barrier": {"bar": "missed, with an error in a change of substrate of 0.80 eV, against a bar of 0.40 and 1.71 for predicting no change", "least_change_taken_as_resolved": "0.8 eV"}}, "failed": {"a barrier's change between two metals on one substrate": "an error of 0.44 eV, against a bar of 0.40 and 0.38 for predicting no change", "work of separation": "an error in a change of 1.04 J/m², against a bar of 0.45 and 0.54 for predicting no change"}}, "known_limit": "Against measurements of liquid metals on crystals with a gap, this method's works of separation did worse than predicting no change. They are those of ideal, clean faces, and can be many times the measured ones, above all on diamond, SiC and nitrides. Where our DFT code holds a lanthanide's 4f shell in the core, it uses pslibrary's PAW files with an added f projector. That projector was set by agreement with VASP, so a repeat in VASP isn't wholly independent.", "warnings": ["The 4f electrons of Tm are held in the core, as for a trivalent atom, by pslibrary's PAW files with an added f projector that was set by agreement with VASP.", "Only those faces of La₂O₃ that have small cells were tried, so it may have one of lower energy.", "Nothing tests how far the two crystals would react in time, or whether this interface could be grown. Other faces, endings or oxygen contents can give very different values."], "caution": "Some of these results are doubtful; see the notes after them.", "substrate": {"formula": "La2O3", "space_group": "Ia-3", "lattice_lengths_A": [11.335, 11.335, 11.335], "face": "(110)", "cells_in_the_ending": 1, "outer_planes_before_relaxing": "LaO₃, La₃O₃ at 0.4 Å, La₃O₄ at 2.2 Å, LaO₂ at 2.5 Å", "on_the_relaxed_bare_face": "each element's outermost atom lies at a depth of 0.0 Å for O and 0.1 Å for La", "hse06_gap_eV": 4.91, "r2scan_rvv10_gap_without_spin_orbit_coupling_eV": 3.78, "spin_orbit_coupling_included": true, "bare_ionisation_energy_eV": 5.17, "bare_electron_affinity_eV": 0.26}, "film": {"formula": "TmTl", "space_group": "Pm-3m", "lattice_lengths_A": [3.707, 3.707, 3.707], "face": "(110)", "cells_in_the_ending": 1, "outer_planes_before_relaxing": "TmTl, TmTl at 2.6 Å", "on_the_relaxed_bare_face": "each element's outermost atom lies at a depth of 0.0 Å for Tl and 0.2 Å for Tm", "note": "The lattice lengths are the unstrained crystal's, and the bare levels the strained film's.", "bare_work_function_eV": 3.87}, "fit": "9 cells of TmTl(110) on 2 of La₂O₃(110), with [2-21] along [001], in 181.7 Å² and 290 atoms; the film is strained by +1.9% and +1.9% in the plane and −1.8% along its normal", "values": {"electron_barrier_eV": 0.64, "hole_barrier_eV": 4.27, "work_of_separation_J_per_m2": 1.51, "shortest_distance_across_A": 2.06, "interface_dipole_eV": 2.97}, "standard_errors": {"work_of_separation_J_per_m2": 0.03, "electron_barrier_eV": 0.07, "hole_barrier_eV": 0.07, "interface_dipole_eV": 0.13, "shortest_distance_across_A": 0.01}, "definitions": {"electron_barrier_eV": "The substrate's conduction edge less the Fermi level.", "hole_barrier_eV": "The Fermi level less the substrate's valence edge.", "work_of_separation_J_per_m2": "The energy to part the interface into two relaxed slabs, with the film still strained.", "shortest_distance_across_A": "The shortest distance between an atom of the substrate and one of the film.", "interface_dipole_eV": "How far joining raises the film's levels against the substrate's, from where a common vacuum level puts them.", "standard_errors": "Rough allowances for tied endings, a field in a slab, charge in r²SCAN's bands or a semimetal's gap on the k-mesh. They aren't statistical, and leave out the method's own error."}, "search": ["the learned potential PET-MAD, with D3's dispersion, relaxed 32 placings of 2 pairs of endings, and has a work of separation of 1.41 J/m² for this one", "La₂O₃ ends, before relaxing and in one cell of its face, in LaO₃, La₃O₃ at 0.4 Å, La₃O₄ at 2.2 Å, LaO₂ at 2.5 Å", "TmTl ends, before relaxing and in one cell of its face, in TmTl, TmTl at 2.6 Å", "the potential has no spin, and was given Y in place of Tm"], "other_endings": ["in the same DFT with La₂O₃ ending in La₃O₄, LaO₂ at 0.4 Å, LaO₃ at 2.0 Å, La₃O₃ at 2.4 Å, which ranks 0.05 J/m² behind: electron barrier 0.50 eV, hole barrier 4.41 eV, dipole +3.24 eV and work of separation 1.45 J/m², with a bare ionisation energy of 5.04 eV for La₂O₃ and Tm–O nearest across (its joined cell's furthest atom, of Tm, moved 1.92 Å; less sure, for a field in a slab, a rearranged joined cell and the start of a reaction or of mixing)", "another pair of endings ties with the first, in this ranking or in the potential's alone, so its values could have come first"], "bonding": "shortest distance across 2.06 Å (Tm–O, the film's atom first); contacts within 1.17 times their covalent radii and 0.7 Å of both atoms' shortest: Tm–O 5.5 per nm² at 2.06–2.19 Å, Tl–La 6.1 per nm² at 3.20–3.90 Å, Tm–La 0.6 per nm² at 3.46 Å", "structure": {"cell_A": [[6.544, 9.255, 0.0], [-13.088, 9.255, 0.0], [0.0, 0.0, 44.8]], "symbols": "La O O O La La O O O La O La O O La La O O La O La O O O La La O O O La O La O O La La O O La O La O O O La La O O O La O La O O La La O O La O La O O O La La O O O La O La O O La La O O La O La O O O La La O O O La O La O O La La O O La O La O O O La La O O O La O La O O La La O O La O La O O O La La O O O La O La O O La La O O La O La O O O La La O O O La O La O O La La O O La O La O O O La La O O O La O La O O La La O O La O La O O O La La O O O La O La O O La La O O La O Tm Tl Tm Tl Tm Tl Tm Tl Tm Tl Tm Tl Tm Tl Tm Tl Tm Tl Tm Tl Tm Tl Tm Tl Tm Tl Tm Tl Tm Tl Tm Tl Tm Tl Tm Tl Tm Tl Tm Tl Tm Tl Tm Tl Tm Tl Tm Tl Tm Tl Tm Tl Tm Tl Tm Tl Tm Tl Tm Tl Tm Tl Tm Tl Tm Tl Tm Tl Tm Tl Tm Tl Tm Tl Tm Tl Tm Tl Tm Tl Tm Tl Tm Tl Tm Tl Tm Tl Tm Tl", "substrate_atoms": 200, "positions_from_the_learned_potential_A": [[1.87, 5.61, 6.52], [5.87, 8.56, 6.61], [-7.52, 10.19, 6.57], [-8.88, 14.8, 6.7], [-8.38, 12.46, 6.76], [-1.84, 7.83, 6.72], [-6.15, 12.77, 7.02], [2.18, 3.46, 6.92], [-0.43, 5.98, 6.81], [-5.23, 10.53, 6.92], [-0.83, 9.18, 8.23], [4.75, 7.07, 8.32], [2.24, 6.88, 8.4], [-0.58, 2.4, 8.54], [-1.57, 4.6, 8.54], [-8.21, 9.25, 8.59], [-5.93, 16.08, 8.64], [-8.82, 11.6, 8.87], [-11.32, 11.45, 8.85], [-5.81, 9.37, 8.89], [-1.45, 7.96, 10.43], [-5.98, 12.73, 10.46], [-8.75, 15.23, 10.45], [-0.54, 5.66, 10.57], [1.82, 6.04, 10.63], [-4.75, 10.68, 10.63], [2.22, 3.69, 10.7], [0.87, 8.36, 10.76], [-12.2, 10.14, 10.78], [-8.35, 12.87, 10.84], [4.17, 9.25, 12.31], [-5.09, 14.01, 12.38], [-2.49, 7.17, 12.4], [-9.03, 11.27, 12.52], [4.91, 6.94, 12.61], [1.64, 2.31, 12.61], [-0.78, 2.61, 12.7], [2.49, 6.72, 12.82], [1.82, 9.12, 12.84], [-7.44, 13.89, 12.91], [-4.72, 10.28, 14.38], [2.38, 3.73, 14.45], [-0.9, 5.52, 14.47], [-12.05, 10.21, 14.54], [-1.82, 7.83, 14.61], [-8.37, 12.46, 14.61], [0.55, 8.24, 14.68], [5.5, 7.94, 14.75], [-7.1, 10.42, 14.77], [1.45, 5.92, 14.84], [-7.33, 13.81, 16.32], [1.45, 2.45, 16.39], [-4.31, 11.53, 16.41], [2.72, 7.07, 16.53], [-8.18, 9.25, 16.62], [-1.64, 4.63, 16.62], [-9.26, 11.44, 16.71], [-2.23, 6.98, 16.83], [-7.99, 16.06, 16.84], [0.78, 4.7, 16.92], [-7.99, 12.59, 18.39], [0.55, 8.09, 18.46], [-12.05, 10.57, 18.48], [-7.1, 10.27, 18.55], [-4.72, 10.68, 18.62], [1.82, 6.05, 18.62], [5.5, 8.3, 18.69], [-5.65, 12.99, 18.76], [-8.92, 14.78, 18.78], [-1.82, 8.23, 18.85], [0.87, 4.63, 20.3], [-8.36, 9.39, 20.37], [-9.02, 11.82, 20.43], [-5.74, 15.94, 20.56], [1.65, 2.35, 20.53], [-8.18, 16.17, 20.6], [2.52, 7.26, 20.69], [-4.01, 11.4, 20.8], [-1.46, 4.5, 20.77], [-10.71, 9.29, 20.98], [1.82, 5.68, 22.36], [5.63, 8.26, 22.56], [-7.5, 10.21, 22.48], [-8.74, 14.83, 22.57], [-8.37, 12.52, 22.61], [-1.78, 7.83, 22.62], [-5.96, 12.93, 22.65], [2.22, 3.3, 22.72], [-0.56, 5.72, 22.79], [-5.13, 10.53, 22.68], [-0.73, 9.42, 23.92], [4.68, 7.02, 24.45], [2.38, 7.1, 24.05], [-0.7, 2.22, 24.6], [-4.88, 13.92, 24.47], [-8.24, 9.29, 24.52], [-5.87, 16.09, 24.78], [-8.97, 11.66, 24.87], [-11.41, 11.38, 24.6], [-5.86, 9.45, 24.73], [-1.4, 14.86, 6.52], [-3.95, 8.56, 6.61], [2.3, 10.19, 6.57], [-5.61, 5.54, 6.7], [1.44, 12.46, 6.76], [-5.11, 17.09, 6.72], [-2.88, 3.51, 7.02], [-1.09, 12.71, 6.92], [-3.7, 15.23, 6.81], [4.59, 10.53, 6.92], [-10.64, 9.18, 8.23], [-5.07, 7.07, 8.32], [-7.58, 6.88, 8.4], [-3.85, 11.66, 8.54], [-4.84, 13.86, 8.54], [1.6, 9.25, 8.59], [-2.66, 6.83, 8.64], [1.0, 11.6, 8.87], [-1.5, 11.45, 8.85], [4.0, 9.37, 8.89], [-4.72, 17.21, 10.43], [-2.71, 3.47, 10.46], [-5.48, 5.98, 10.45], [-3.82, 14.91, 10.57], [-7.99, 6.04, 10.63], [-1.47, 1.43, 10.63], [-1.05, 12.94, 10.7], [-8.95, 8.36, 10.76], [-2.39, 10.14, 10.78], [-5.08, 3.62, 10.84], [-5.65, 9.25, 12.31], [-1.82, 4.76, 12.38], [-5.76, 16.42, 12.4], [0.78, 11.27, 12.52], [-4.91, 6.94, 12.61], [-1.64, 11.57, 12.61], [-4.06, 11.86, 12.7], [-7.33, 6.72, 12.82], [-7.99, 9.12, 12.84], [-4.17, 4.64, 12.91], [-1.45, 1.02, 14.38], [-0.9, 12.98, 14.45], [-4.17, 14.77, 14.47], [-2.23, 10.21, 14.54], [-5.09, 17.09, 14.61], [1.45, 12.46, 14.61], [-9.27, 8.24, 14.68], [-4.31, 7.94, 14.75], [2.72, 10.42, 14.77], [-8.37, 5.92, 14.84], [-4.06, 4.56, 16.32], [-1.82, 11.7, 16.39], [-1.04, 2.27, 16.41], [-7.1, 7.07, 16.53], [1.64, 9.25, 16.62], [-4.91, 13.88, 16.62], [0.55, 11.44, 16.71], [-5.5, 16.24, 16.83], [-4.72, 6.81, 16.84], [-2.49, 13.95, 16.92], [-4.72, 3.34, 18.39], [-9.27, 8.09, 18.46], [-2.23, 10.57, 18.48], [2.72, 10.27, 18.55], [-1.45, 1.42, 18.62], [-7.99, 6.05, 18.62], [-4.31, 8.3, 18.69], [-2.38, 3.73, 18.76], [-5.65, 5.53, 18.78], [-11.64, 8.23, 18.85], [-2.31, 13.92, 20.41], [1.44, 9.38, 20.38], [0.8, 11.83, 20.48], [-2.5, 6.64, 20.56], [-1.6, 11.57, 20.58], [-4.9, 6.91, 20.62], [-7.31, 7.26, 20.79], [-0.76, 2.07, 20.85], [-4.68, 13.79, 20.76], [-0.91, 9.25, 20.87], [-7.97, 5.69, 22.48], [-4.14, 8.33, 22.53], [2.33, 10.19, 22.53], [-5.51, 5.62, 22.66], [1.42, 12.48, 22.7], [-5.11, 17.11, 22.62], [-2.73, 3.57, 22.66], [-1.07, 12.59, 22.85], [-3.8, 15.11, 22.79], [4.66, 10.43, 22.75], [-10.68, 9.1, 24.56], [-5.01, 7.18, 24.44], [-7.49, 6.95, 24.73], [-4.02, 11.6, 24.5], [-1.62, 4.5, 24.42], [1.56, 9.13, 24.54], [-2.64, 6.66, 24.76], [0.95, 11.62, 24.97], [-1.54, 11.36, 24.71], [4.06, 9.3, 24.87], [-8.91, 13.12, 38.17], [-6.36, 15.18, 38.28], [-8.18, 15.69, 35.52], [-7.08, 12.61, 35.51], [-8.91, 13.12, 32.88], [-6.36, 15.18, 32.88], [-8.0, 15.84, 29.82], [-7.07, 12.8, 30.2], [-8.76, 12.37, 26.89], [-6.29, 14.08, 27.47], [-5.27, 12.09, 38.17], [-2.73, 14.15, 38.28], [-4.54, 14.66, 35.52], [-3.45, 11.59, 35.51], [-5.27, 12.09, 32.88], [-2.72, 14.15, 32.88], [-4.45, 14.89, 29.98], [-3.58, 11.84, 30.34], [-5.17, 10.82, 26.24], [-3.09, 13.38, 27.39], [-10.36, 7.98, 38.17], [-7.82, 10.03, 38.28], [-9.63, 10.55, 35.52], [-8.54, 7.47, 35.51], [-10.36, 7.98, 32.88], [-7.81, 10.04, 32.88], [-9.66, 10.63, 30.31], [-8.42, 7.46, 30.14], [-4.88, 17.24, 26.33], [-8.25, 9.44, 27.78], [-1.64, 11.06, 38.17], [0.91, 13.12, 38.28], [-0.91, 13.64, 35.52], [0.19, 10.56, 35.51], [-1.63, 11.07, 32.88], [0.91, 13.12, 32.88], [-0.8, 13.64, 29.98], [0.4, 10.67, 30.14], [-1.97, 10.62, 28.14], [-4.95, 5.44, 27.56], [-6.73, 6.95, 38.17], [-4.18, 9.01, 38.28], [-6.0, 9.52, 35.52], [-4.9, 6.44, 35.51], [-6.72, 6.95, 32.88], [-4.18, 9.01, 32.88], [-6.07, 9.75, 30.2], [-5.01, 6.62, 30.34], [-7.78, 6.47, 26.82], [-4.44, 8.48, 27.94], [2.0, 10.03, 38.17], [-2.0, 2.84, 38.28], [-3.81, 3.35, 35.52], [3.82, 9.53, 35.51], [2.0, 10.04, 32.88], [-2.0, 2.84, 32.88], [-3.78, 3.53, 30.3], [3.81, 9.6, 29.88], [1.39, 11.77, 27.04], [-2.12, 3.87, 27.62], [-3.09, 5.92, 38.17], [-0.55, 7.98, 38.28], [-2.36, 8.49, 35.52], [-1.27, 5.42, 35.51], [-3.09, 5.92, 32.88], [-0.54, 7.98, 32.88], [-2.33, 8.45, 30.41], [-1.23, 5.51, 30.15], [-2.11, 6.99, 26.82], [0.31, 8.72, 27.55], [5.64, 9.01, 38.17], [-11.45, 11.06, 38.28], [-0.18, 2.32, 35.52], [-5.63, 17.76, 35.51], [5.64, 9.01, 32.88], [-11.45, 11.07, 32.88], [-0.29, 2.36, 30.26], [-12.14, 8.61, 29.97], [-1.47, 1.09, 26.41], [-11.59, 11.0, 27.79], [0.55, 4.89, 38.17], [3.09, 6.95, 38.28], [1.28, 7.47, 35.52], [2.37, 4.39, 35.51], [0.55, 4.9, 32.88], [3.09, 6.95, 32.88], [1.31, 7.54, 30.3], [2.6, 4.52, 30.26], [0.89, 4.96, 27.76], [3.11, 7.35, 27.59]], "relaxed_positions_A": [[1.87, 5.61, 6.52], [5.87, 8.56, 6.61], [-7.52, 10.19, 6.57], [-8.88, 14.8, 6.7], [-8.38, 12.46, 6.76], [-1.84, 7.83, 6.72], [-6.15, 12.77, 7.02], [2.18, 3.46, 6.92], [-0.43, 5.98, 6.81], [-5.23, 10.53, 6.92], [-0.83, 9.18, 8.23], [4.75, 7.07, 8.32], [2.24, 6.88, 8.4], [-0.58, 2.4, 8.54], [-1.57, 4.6, 8.54], [-8.21, 9.25, 8.59], [-5.93, 16.08, 8.64], [-8.82, 11.6, 8.87], [-11.32, 11.45, 8.85], [-5.81, 9.37, 8.89], [-1.45, 7.96, 10.43], [-5.98, 12.73, 10.46], [-8.75, 15.23, 10.45], [-0.54, 5.66, 10.57], [1.82, 6.04, 10.63], [-4.75, 10.68, 10.63], [2.22, 3.69, 10.7], [0.87, 8.36, 10.76], [-12.2, 10.14, 10.78], [-8.35, 12.87, 10.84], [4.17, 9.25, 12.31], [-5.09, 14.01, 12.38], [-2.49, 7.17, 12.4], [-9.03, 11.27, 12.52], [4.91, 6.94, 12.61], [1.64, 2.31, 12.61], [-0.78, 2.61, 12.7], [2.49, 6.72, 12.82], [1.82, 9.12, 12.84], [-7.44, 13.89, 12.91], [-4.72, 10.28, 14.38], [2.38, 3.73, 14.45], [-0.9, 5.52, 14.47], [-12.05, 10.21, 14.54], [-1.82, 7.83, 14.61], [-8.37, 12.46, 14.61], [0.55, 8.24, 14.68], [5.5, 7.94, 14.75], [-7.1, 10.42, 14.77], [1.45, 5.92, 14.84], [-7.33, 13.81, 16.32], [1.45, 2.45, 16.39], [-4.31, 11.53, 16.41], [2.72, 7.07, 16.53], [-8.18, 9.25, 16.62], [-1.64, 4.63, 16.62], [-9.26, 11.44, 16.71], [-2.23, 6.98, 16.83], [-7.99, 16.06, 16.84], [0.78, 4.7, 16.92], [-7.99, 12.59, 18.39], [0.55, 8.09, 18.46], [-12.05, 10.57, 18.48], [-7.1, 10.27, 18.55], [-4.72, 10.68, 18.62], [1.82, 6.05, 18.62], [5.5, 8.3, 18.69], [-5.65, 12.99, 18.76], [-8.92, 14.78, 18.78], [-1.82, 8.23, 18.85], [0.87, 4.61, 20.29], [-8.38, 9.4, 20.39], [-9.02, 11.82, 20.43], [-5.75, 15.93, 20.55], [1.64, 2.33, 20.58], [-8.19, 16.18, 20.63], [2.51, 7.25, 20.66], [-4.02, 11.38, 20.8], [-1.45, 4.48, 20.81], [-10.71, 9.28, 20.96], [1.84, 5.66, 22.39], [5.6, 8.27, 22.54], [-7.5, 10.2, 22.48], [-8.74, 14.81, 22.56], [-8.37, 12.51, 22.66], [-1.79, 7.83, 22.66], [-5.95, 12.92, 22.65], [2.22, 3.27, 22.72], [-0.55, 5.74, 22.76], [-5.14, 10.54, 22.74], [-0.75, 9.5, 23.84], [4.66, 7.04, 24.49], [2.41, 7.19, 23.94], [-0.72, 2.22, 24.66], [-4.87, 13.94, 24.53], [-8.24, 9.28, 24.55], [-5.87, 16.12, 24.76], [-8.96, 11.64, 24.9], [-11.41, 11.39, 24.64], [-5.85, 9.45, 24.78], [-1.4, 14.86, 6.52], [-3.95, 8.56, 6.61], [2.3, 10.19, 6.57], [-5.61, 5.54, 6.7], [1.44, 12.46, 6.76], [-5.11, 17.09, 6.72], [-2.88, 3.51, 7.02], [-1.09, 12.71, 6.92], [-3.7, 15.23, 6.81], [4.59, 10.53, 6.92], [-10.64, 9.18, 8.23], [-5.07, 7.07, 8.32], [-7.58, 6.88, 8.4], [-3.85, 11.66, 8.54], [-4.84, 13.86, 8.54], [1.6, 9.25, 8.59], [-2.66, 6.83, 8.64], [1.0, 11.6, 8.87], [-1.5, 11.45, 8.85], [4.0, 9.37, 8.89], [-4.72, 17.21, 10.43], [-2.71, 3.47, 10.46], [-5.48, 5.98, 10.45], [-3.82, 14.91, 10.57], [-7.99, 6.04, 10.63], [-1.47, 1.43, 10.63], [-1.05, 12.94, 10.7], [-8.95, 8.36, 10.76], [-2.39, 10.14, 10.78], [-5.08, 3.62, 10.84], [-5.65, 9.25, 12.31], [-1.82, 4.76, 12.38], [-5.76, 16.42, 12.4], [0.78, 11.27, 12.52], [-4.91, 6.94, 12.61], [-1.64, 11.57, 12.61], [-4.06, 11.86, 12.7], [-7.33, 6.72, 12.82], [-7.99, 9.12, 12.84], [-4.17, 4.64, 12.91], [-1.45, 1.02, 14.38], [-0.9, 12.98, 14.45], [-4.17, 14.77, 14.47], [-2.23, 10.21, 14.54], [-5.09, 17.09, 14.61], [1.45, 12.46, 14.61], [-9.27, 8.24, 14.68], [-4.31, 7.94, 14.75], [2.72, 10.42, 14.77], [-8.37, 5.92, 14.84], [-4.06, 4.56, 16.32], [-1.82, 11.7, 16.39], [-1.04, 2.27, 16.41], [-7.1, 7.07, 16.53], [1.64, 9.25, 16.62], [-4.91, 13.88, 16.62], [0.55, 11.44, 16.71], [-5.5, 16.24, 16.83], [-4.72, 6.81, 16.84], [-2.49, 13.95, 16.92], [-4.72, 3.34, 18.39], [-9.27, 8.09, 18.46], [-2.23, 10.57, 18.48], [2.72, 10.27, 18.55], [-1.45, 1.42, 18.62], [-7.99, 6.05, 18.62], [-4.31, 8.3, 18.69], [-2.38, 3.73, 18.76], [-5.65, 5.53, 18.78], [-11.64, 8.23, 18.85], [-2.32, 13.9, 20.39], [1.43, 9.39, 20.41], [0.8, 11.84, 20.48], [-2.5, 6.63, 20.55], [-1.6, 11.56, 20.64], [-4.9, 6.91, 20.65], [-7.32, 7.26, 20.78], [-0.78, 2.07, 20.84], [-4.68, 13.78, 20.81], [-0.91, 9.24, 20.85], [-7.97, 5.69, 22.51], [-4.14, 8.33, 22.55], [2.31, 10.21, 22.53], [-5.51, 5.63, 22.66], [1.42, 12.48, 22.76], [-5.14, 17.12, 22.64], [-2.72, 3.58, 22.69], [-1.08, 12.61, 22.85], [-3.82, 15.1, 22.78], [4.64, 10.45, 22.81], [-10.7, 9.08, 24.58], [-5.01, 7.19, 24.5], [-7.48, 6.93, 24.76], [-4.07, 11.59, 24.53], [-1.56, 4.52, 24.46], [1.54, 9.15, 24.58], [-2.61, 6.68, 24.82], [0.95, 11.63, 25.02], [-1.56, 11.37, 24.76], [4.04, 9.34, 24.9], [-8.87, 13.15, 38.03], [-6.33, 15.2, 38.14], [-8.14, 15.72, 35.38], [-7.05, 12.64, 35.38], [-8.87, 13.15, 32.74], [-6.33, 15.21, 32.74], [-8.0, 15.82, 29.88], [-7.08, 12.74, 30.14], [-8.75, 12.32, 26.85], [-6.38, 14.2, 27.49], [-5.24, 12.12, 38.03], [-2.69, 14.18, 38.14], [-4.51, 14.69, 35.38], [-3.41, 11.61, 35.38], [-5.24, 12.12, 32.74], [-2.69, 14.18, 32.74], [-4.48, 14.79, 29.93], [-3.52, 11.72, 30.34], [-5.18, 10.81, 26.24], [-3.13, 13.31, 27.38], [-10.33, 8.01, 38.03], [-7.78, 10.06, 38.14], [-9.6, 10.58, 35.38], [-8.5, 7.5, 35.38], [-10.33, 8.01, 32.74], [-7.78, 10.06, 32.74], [-9.64, 10.57, 30.22], [-8.49, 7.4, 30.07], [-4.96, 17.28, 26.27], [-8.16, 9.42, 27.75], [-1.6, 11.09, 38.03], [0.94, 13.15, 38.14], [-0.87, 13.66, 35.38], [0.22, 10.59, 35.38], [-1.6, 11.09, 32.74], [0.95, 13.15, 32.74], [-0.8, 13.64, 29.87], [0.49, 10.69, 30.08], [-1.91, 10.61, 28.12], [-5.02, 5.47, 27.53], [-6.69, 6.98, 38.03], [-4.15, 9.03, 38.14], [-5.96, 9.55, 35.38], [-4.87, 6.47, 35.38], [-6.69, 6.98, 32.74], [-4.14, 9.04, 32.74], [-6.09, 9.71, 30.11], [-4.99, 6.6, 30.3], [-7.89, 6.42, 26.75], [-4.3, 8.57, 27.93], [2.03, 10.06, 38.03], [-1.97, 2.86, 38.14], [-3.78, 3.38, 35.38], [3.86, 9.56, 35.38], [2.04, 10.06, 32.74], [-1.96, 2.87, 32.74], [-3.77, 3.57, 30.24], [3.86, 9.6, 29.88], [1.37, 11.81, 27.03], [-2.15, 3.8, 27.63], [-3.06, 5.95, 38.03], [-0.51, 8.01, 38.14], [-2.33, 8.52, 35.38], [-1.23, 5.44, 35.38], [-3.05, 5.95, 32.74], [-0.51, 8.01, 32.74], [-2.26, 8.36, 30.33], [-1.15, 5.49, 30.12], [-2.11, 6.91, 26.86], [0.28, 8.63, 27.55], [5.67, 9.03, 38.03], [-11.42, 11.09, 38.14], [-0.14, 2.35, 35.38], [-5.59, 17.78, 35.38], [5.67, 9.04, 32.74], [-11.42, 11.09, 32.74], [-0.27, 2.36, 30.18], [-12.12, 8.57, 30.02], [-1.45, 1.08, 26.38], [-11.56, 10.95, 27.81], [0.58, 4.92, 38.03], [3.12, 6.98, 38.14], [1.31, 7.49, 35.38], [2.4, 4.42, 35.38], [0.58, 4.92, 32.74], [3.13, 6.98, 32.74], [1.36, 7.53, 30.24], [2.63, 4.42, 30.11], [0.89, 5.03, 27.66], [3.16, 7.31, 27.62]], "largest_force_eV_per_A": 0.042}, "notes_on_the_results": {"warnings": ["The slab of La₂O₃ carries a field, by which its levels are put 0.17 eV lower at the interface than in its middle. The values are less sure for that.", "The joined cell has rearranged, moving an atom of Tm in TmTl by 2.0 Å, and another search could end elsewhere."]}, "run_times": ["structure search with the learned potential PET-MAD and D3 (290 atoms): 668 s on 16 vCPUs (AMD EPYC).", "r²SCAN+rVV10 potentials and edges of a bulk crystal in our DFT code (40 atoms): 14 s on 16 vCPUs (AMD EPYC).", "HSE06 band edges of a bulk crystal in our DFT code (40 atoms): 18 s on 60 vCPUs (AMD EPYC).", "r²SCAN+rVV10 relaxation of a slab in our DFT code, 3 runs (290 atoms): 3,343 to 7,699 s each on 60 vCPUs (Intel Xeon).", "r²SCAN+rVV10 single point of a slab in our DFT code, 2 runs (290 atoms): 605 to 694 s each on 60 vCPUs (AMD EPYC, Intel Xeon).", "r²SCAN+rVV10 relaxation of a slab in our DFT code, 3 runs (90 to 200 atoms): 472 to 830 s each on 16 vCPUs (AMD EPYC, Intel Xeon).", "r²SCAN+rVV10 single point of a slab in our DFT code, 3 runs (90 to 200 atoms): 133 to 854 s each on 16 vCPUs (Intel Xeon).", "r²SCAN+rVV10 relaxation of a slab in our DFT code, with no result as it stopped with an error, 6 runs: 600 to 915 s each on 16 vCPUs (Intel Xeon)."]}